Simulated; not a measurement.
{"series": "Adsorption of AlMe3 on β-Si₃N₄(0001)", "what_changes": "how the surface is ended", "about": "These values are gathered from the members' own records, and the series may have further members that aren't given here. A pair of members is compared in the methods that have both. The methods disagree on it if two put it in opposite orders, each by more than any stated margin, and it's otherwise too close to tell if one is within that margin. Signs are counted likewise. A percentage is null where the mean size is within the margin. Agreement between methods doesn't show that they're right.", "quantities": [{"quantity": "adsorption energy, in eV", "methods_and_checks": ["Plane-wave PAW DFT, with one adsorbate in a periodic slab's cell. A learned potential proposed the poses, r²SCAN+rVV10 relaxed the best, and the other functionals took its lowest structure, which they relaxed again on metals and left as it was elsewhere, so another form may be lower in them. Each value is for the lowest structure found in which the adsorbate stays whole, counted from the clean slab and the free adsorbate, and is negative for binding. A member that reacted in every start, or in effect in its lowest structure, is missing. Reactions weren't searched for and no barrier was calculated, so a member with no remark on a lower product may be only metastable too. Members can also differ in their cell, as each one's coverage shows, and unlike surfaces in their slab's thickness and in how fully they're ended."], "members": [{"member": "bare β-Si₃N₄(0001)", "note": "0.7 per nm²; Al bonded to the surface's N at 1.87 Å; counted from a metastable form of the clean slab; counted from the monomer, though its vapour can be largely dimers; the search also met a lower product of a reaction, at -8.10 eV in r²SCAN+rVV10; its class is unchecked against measurements", "r²SCAN+rVV10": -2.98, "rev-vdW-DF2": -2.61, "RPBE-D3": -2.38, "HSE06-D3": -3.17, "ωB97M-V": -2.86}, {"member": "β-Si₃N₄(0001) with 6.0 Cl and 6.0 NH per nm²", "note": "0.7 per nm²; Al partly bonded to the surface's Cl at 2.89 Å; counted from the monomer, though its vapour can be largely dimers; the search also met a lower product of a reaction, at -1.29 eV in r²SCAN+rVV10; its class is unchecked against measurements", "r²SCAN+rVV10": -0.38, "rev-vdW-DF2": -0.35, "RPBE-D3": -0.34, "HSE06-D3": -0.46, "ωB97M-V": -0.42}, {"member": "β-Si₃N₄(0001) with 6.0 F and 6.0 NH per nm²", "note": "0.7 per nm²; Al bonded to the surface's F at 2.06 Å; counted from the monomer, though its vapour can be largely dimers; the search also met a lower product of a reaction, at -0.95 eV in r²SCAN+rVV10; its class is unchecked against measurements", "r²SCAN+rVV10": -0.73, "rev-vdW-DF2": -0.59, "RPBE-D3": -0.58, "HSE06-D3": -0.76, "ωB97M-V": -0.74}, {"member": "β-Si₃N₄(0001) with 6.0 Si–H and 6.0 NH per nm²", "note": "0.7 per nm²; Al bonded to the surface's N at 2.19 Å; counted from the monomer, though its vapour can be largely dimers; its class is unchecked against measurements", "r²SCAN+rVV10": -0.99, "rev-vdW-DF2": -0.87, "RPBE-D3": -0.9, "HSE06-D3": -1.1, "ωB97M-V": -1.06}, {"member": "β-Si₃N₄(0001) with 6.0 NH₂ and 6.0 NH per nm²", "note": "0.7 per nm²; Al bonded to the surface's N at 2.03 Å; counted from the monomer, though its vapour can be largely dimers; its class is unchecked against measurements", "r²SCAN+rVV10": -1.48, "rev-vdW-DF2": -1.29, "RPBE-D3": -1.37, "HSE06-D3": -1.56, "ωB97M-V": -1.45}, {"member": "β-Si₃N₄(0001) with 6.0 OH and 6.0 NH per nm²", "note": "0.7 per nm²; Al bonded to the surface's O at 1.97 Å; counted from a metastable form of the clean slab; counted from the monomer, though its vapour can be largely dimers; its class is unchecked against measurements", "r²SCAN+rVV10": -1.18, "rev-vdW-DF2": -0.98, "RPBE-D3": -0.94, "HSE06-D3": -1.2, "ωB97M-V": -1.18}], "agreement": {"margin": 0.05, "all methods": {"on_each_member's_sign": {"agree": 6, "disagree": 0}, "on_each_pair's_order": {"agree": 14, "disagree": 0, "too_close_to_tell": 1}}, "rev-vdW-DF2 against r²SCAN+rVV10": {"on_each_member's_sign": {"agree": 6, "disagree": 0}, "on_each_pair's_order": {"agree": 15, "disagree": 0}, "mean_difference": 0.175, "mean_absolute_difference_as_percent_of_the_mean_size": 13.6, "mean_absolute_difference_in_changes_between_members_as_percent_of_their_mean_size": 12.9}, "RPBE-D3 against r²SCAN+rVV10": {"on_each_member's_sign": {"agree": 6, "disagree": 0}, "on_each_pair's_order": {"agree": 14, "disagree": 0, "too_close_to_tell": 1}, "mean_difference": 0.205, "mean_absolute_difference_as_percent_of_the_mean_size": 15.9, "mean_absolute_difference_in_changes_between_members_as_percent_of_their_mean_size": 21.3}, "HSE06-D3 against r²SCAN+rVV10": {"on_each_member's_sign": {"agree": 6, "disagree": 0}, "on_each_pair's_order": {"agree": 15, "disagree": 0}, "mean_difference": -0.085, "mean_absolute_difference_as_percent_of_the_mean_size": 6.6, "mean_absolute_difference_in_changes_between_members_as_percent_of_their_mean_size": 7.1}, "ωB97M-V against r²SCAN+rVV10": {"on_each_member's_sign": {"agree": 6, "disagree": 0}, "on_each_pair's_order": {"agree": 15, "disagree": 0}, "mean_difference": 0.005, "mean_absolute_difference_as_percent_of_the_mean_size": 3.5, "mean_absolute_difference_in_changes_between_members_as_percent_of_their_mean_size": 7.6}}}]}